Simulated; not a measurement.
{"formula": "La5Pd2In19", "space_group": "P4/mmm", "property": "orbital make-up of the electronic states", "method": {"name": "r²SCAN, with Löwdin's projections of the states", "program": "our DFT code", "known_error": "In our tests on 61 crystals, our DFT code and VASP agreed within 0.05 eV on a centre and 1 point on a share nine times in ten, but another choice of orbitals often changes a share by 10 to 60% of itself, and typically moves a centre by 0.1 eV, or by 0.3 for an early metal's d and 0.7 for a metal's p."}, "notes": ["Our DFT code projects the states on free atoms' orbitals, made orthogonal by Löwdin's method, and our own script averages over energy, so counts and shares are approximate.", "A shell's centre is the mean energy of the middle 80% of its filled states, over all its element's atoms, and its marks are the means around their 10% and 90% points. Its count includes its share of the bonds, so a formally empty shell has one too.", "Energies are from the Fermi level, and states are counted down to −12 eV, or −17 for La 5d, In 5s and In 5p. A shell may have gaps between its marks, so its centre is a mean and needn't be a level. Weight in a distant band can pull a mark far out, and the centre too.", "Densities of states are of both spins, and are converged to about 5%, except beside narrow peaks and in dips. Those at the Fermi level are averaged over about 0.1 eV, so beside a steep edge they take in its tail.", "The rest of the states lies in shells that aren't named, such as most elements' outer s, or in no orbital, as between the atoms. Most metals' empty p shells aren't projected on, so their neighbours' counts and shares take in part of that weight.", "The d shell of La is wide enough to take in part of the neighbours' states, so its weight in the filled states and at the Fermi level can be too high.", "The f shell of La is empty in the free atom, so its count is mixed in from other states, and its weight in the filled states and at the Fermi level depends much on the projection.", "These states are calculated without spin–orbit coupling, which would split In 5p."], "structure": {"cell": {"a": 4.762, "c": 29.55}, "sites": [["La", "1a", 0, 0, 0], ["La", "2g", 0, 0, 0.1614], ["La", "2g", 0, 0, 0.4194], ["Pd", "2g", 0, 0, 0.2909], ["In", "1c", 0.5, 0.5, 0], ["In", "2e", 0, 0.5, 0.5], ["In", "2h", 0.5, 0.5, 0.1624], ["In", "2h", 0.5, 0.5, 0.4182], ["In", "4i", 0, 0.5, 0.0804], ["In", "4i", 0, 0.5, 0.24], ["In", "4i", 0, 0.5, 0.3411]], "relaxed_in": "r²SCAN", "starting_structure": "a guess, made by putting other elements into another crystal's structure, and relaxing or resizing it with learned potentials"}, "values": {"filled_shells": {"La 5d": {"electrons_per_atom": 2.5, "centre_eV": -2.22, "lower_mark_eV": -5.8, "upper_mark_eV": -0.4}, "La 4f": {"electrons_per_atom": 0.1, "centre_eV": -1.18, "lower_mark_eV": -3.9, "upper_mark_eV": -0.1}, "Pd 4d": {"electrons_per_atom": 9.3, "centre_eV": -3.57, "lower_mark_eV": -4.8, "upper_mark_eV": -2.3}, "In 5s": {"electrons_per_atom": 1.1, "centre_eV": -5.34, "lower_mark_eV": -7.8, "upper_mark_eV": -2.1}, "In 5p": {"electrons_per_atom": 1.8, "centre_eV": -2.77, "lower_mark_eV": -6.7, "upper_mark_eV": -0.6}}, "states_at_the_fermi_level_per_eV_per_atom": 0.42, "mean_states_per_eV_per_atom_in_ranges_from_the_fermi_level": {"−1.5 to 0 eV": 0.53, "−0.3 to 0 eV": 0.42, "0 to 0.3 eV": 0.42, "0 to 1.5 eV": 0.48}, "shares_at_the_fermi_level_percent": {"In 5p": 49, "La 5d": 24, "In 5s": 14, "La 4f": 6, "Pd 4d": 4, "the rest": 3}, "states_at_the_fermi_level_per_eV_per_atom_of_its_element": {"La 5d": 0.52, "La 4f": 0.14, "Pd 4d": 0.19, "In 5s": 0.081, "In 5p": 0.28}}, "ground_state": {"method": "r²SCAN", "program": "our DFT code", "energy_above_hull_meV_per_atom": 2, "magnetic_order": "none"}, "notes_on_the_results": {"notes": ["Within 1.5 eV of the Fermi level the density of states, per eV and atom and averaged over about 0.1 eV, is highest (0.82) at −1.40 eV. It stays above half of that from −2.12 to −0.53 eV, which reaches beyond those 1.5 eV. Within 1.5 eV of the Fermi level it is lowest (0.38) at −0.40 eV."]}, "run_times": {"this_property": ["Our DFT code, r²SCAN single point with density of states (26 atoms, 192 k-points, 588-point k-mesh for the density of states): 3.3 min on 16 vCPUs (Intel Xeon)."]}}